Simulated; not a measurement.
{"material": "P-3m1 Mg₃Sb₂(10-11) on Pnma BiF₃(101)", "family": "junctions of semiconductors and insulators", "design": {"substrate": "BiF3", "film": "Mg3Sb2", "fit": 1}, "method": "One abrupt interface between two stoichiometric slabs in vacuum, at 0 K, with the film strained to the substrate. Indices are on the axes of each space group's standard setting. Each crystal was relaxed beforehand in r²SCAN+rVV10 in VASP. The learned potential PET-MAD ranked its faces and endings, and with D3 chose the arrangement, and but for magnetic metals and some other magnets set the film's thinning and inner displacements and each slab's far face, which DFT holds as they are. r²SCAN+rVV10 in our DFT code (PAW, 480 eV, dipole correction) relaxed up to 6 Å on each side of the interface, and the same atoms of each slab alone, for up to three pairs of endings. The values are those of the pair with the highest work of separation less the cost of its two cuts, which is the potential's less what the bare slabs gain in DFT. Band edges are those of the unstrained bulk crystals in HSE06, plus any spin–orbit shift, lined up by the atoms' potentials in each slab's middle, and followed to the interface along any field there. The spin–orbit shifts of BiF₃ and Mg₃Sb₂ are HSE06's own, on that build. They're how far the whole zone's edges move, against the mean potential, when the coupling is turned on.", "check_against_measurements": {"summary": "The valence offsets were compared with published measurements on 103 pairs, whatever face was measured, and the conduction offsets on 40, many of them derived from measured gaps. They were 0.91 and 0.93 eV off (root mean square). Half of the valence offsets were within 0.38 eV, but 19 missed by over 1 eV, and the worst by 3.9 eV. Sorted afterwards, those with a face that is said to be made neutral by a partly filled plane, or with a warning of a field, did no better than predicting no change, and those with a gap of over 6 eV were about 1.2 eV off. The work and the dipole are unchecked. About a fifth of the library was added after this comparison: most of its magnets, ordered alloys and semimetals, every crystal of over 24 atoms, and those with Pr, Nd or a noble gas.", "properties": {"valence offset": {"bar": "missed, with a mean error in a change of 0.92 eV, against a bar of 0.35 and 1.76 for predicting no change", "least_change_taken_as_resolved": "0.95 eV"}, "conduction offset": {"bar": "missed, with a mean error in a change of 0.70 eV, against a bar of 0.35 and 1.42 for predicting no change", "least_change_taken_as_resolved": "0.95 eV"}}}, "warnings": ["Nothing tests how far the two crystals would react in time, or whether this interface could be grown. Other faces, endings or oxygen contents can give very different values."], "caution": "Some of these results are doubtful; see the notes after them.", "substrate": {"formula": "BiF3", "space_group": "Pnma", "lattice_lengths_A": [6.781, 7.146, 4.369], "face": "(101)", "cells_in_the_ending": 1, "outer_planes_before_relaxing": "F, F at 0.5 Å, BiF₂ at 1.2 Å, BiF₂ at 1.8 Å (the cut goes through a plane of F₂, and leaves it partly filled, with F)", "on_the_relaxed_bare_face": "each element's outermost atom lies at a depth of 0.0 Å for F and 1.3 Å for Bi", "hse06_gap_eV": 5.42, "r2scan_rvv10_gap_without_spin_orbit_coupling_eV": 5.67, "spin_orbit_coupling_included": true, "bare_ionisation_energy_eV": 9.45, "bare_electron_affinity_eV": 4.04}, "film": {"formula": "Mg3Sb2", "space_group": "P-3m1", "lattice_lengths_A": [4.559, 4.559, 7.203], "face": "(10-11)", "cells_in_the_ending": 1, "outer_planes_before_relaxing": "Mg, Sb at 0.7 Å, Mg at 1.0 Å, Sb at 1.4 Å", "on_the_relaxed_bare_face": "each element's outermost atom lies at a depth of 0.0 Å for Mg and 0.3 Å for Sb", "note": "The lattice lengths are the unstrained crystal's, and the bare levels the strained film's.", "hse06_gap_eV": 0.47, "r2scan_rvv10_gap_without_spin_orbit_coupling_eV": 0.54, "spin_orbit_coupling_included": true, "bare_ionisation_energy_eV": 3.79, "bare_electron_affinity_eV": 3.33}, "fit": "3 cells of Mg₃Sb₂(10-11) on 2 of BiF₃(101), with [1-10-1] along [1-1-1], in 115.3 Å² and 265 atoms; the film is strained by +4.5% and −1.8% in the plane and −1.7% along its normal", "values": {"valence_offset_eV": 5.39, "conduction_offset_eV": 0.44, "work_of_separation_J_per_m2": 0.85, "shortest_distance_across_A": 1.9, "interface_dipole_eV": -0.27, "alignment": "staggered (type II), with the lower conduction edge in BiF₃ and the higher valence edge in Mg₃Sb₂"}, "standard_errors": {}, "definitions": {"valence_offset_eV": "The film's valence edge less the substrate's.", "conduction_offset_eV": "The film's conduction edge less the substrate's.", "work_of_separation_J_per_m2": "The energy to part the interface into two relaxed slabs, with the film still strained.", "shortest_distance_across_A": "The shortest distance between an atom of the substrate and one of the film.", "interface_dipole_eV": "How far joining raises the film's levels against the substrate's, from where a common vacuum level puts them."}, "search": ["the learned potential PET-MAD, with D3's dispersion, relaxed 32 placings, and has a work of separation of 1.00 J/m² for this one", "BiF₃ ends, before relaxing and in one cell of its face, in F, F at 0.5 Å, BiF₂ at 1.2 Å, BiF₂ at 1.8 Å (the cut goes through a plane of F₂, and leaves it partly filled, with F)", "Mg₃Sb₂ ends, before relaxing and in one cell of its face, in Mg, Sb at 0.7 Å, Mg at 1.0 Å, Sb at 1.4 Å"], "other_endings": [], "bonding": "shortest distance across 1.90 Å (Mg–F, the film's atom first); contacts within 1.17 times their covalent radii and 0.7 Å of both atoms' shortest: Mg–F 6.1 per nm² at 1.90–1.98 Å, Sb–Bi 1.7 per nm² at 2.84–2.89 Å", "structure": {"cell_A": [[7.146, 8.066, 0.0], [-7.146, 8.066, 0.0], [0.0, 0.0, 56.0]], "symbols": "F F F F Bi F F Bi Bi F F Bi F F F F F F F F Bi F F Bi Bi F F Bi F F F F F F F F Bi F F Bi Bi F F Bi F F F F F F F F Bi F F Bi Bi F F Bi F F F F F F F F Bi F F Bi Bi F F Bi F F F F F F F F Bi F F Bi Bi F F Bi F F F F F F F F Bi F F Bi Bi F F Bi F F F F F F F F Bi F F Bi Bi F F Bi F F F F F F F F Bi F F Bi Bi F F Bi F F F F F F F F Bi F F Bi Bi F F Bi F F F F Mg Sb Mg Sb Mg Mg Sb Mg Sb Mg Mg Sb Mg Sb Mg Mg Sb Mg Sb Mg Mg Sb Mg Sb Mg Mg Sb Mg Sb Mg Mg Sb Mg Sb Mg Mg Sb Mg Sb Mg Mg Sb Mg Sb Mg Mg Sb Mg Sb Mg Mg Sb Mg Sb Mg Mg Sb Mg Sb Mg Mg Sb Mg Sb Mg Mg Sb Mg Sb Mg Mg Sb Mg Sb Mg Mg Sb Mg Sb Mg Mg Sb Mg Sb Mg Mg Sb Mg Sb Mg Mg Sb Mg Sb Mg Mg Sb Mg Sb Mg Mg Sb Mg Sb Mg", "substrate_atoms": 160, "positions_from_the_learned_potential_A": [[1.78, 2.91, 7.02], [1.78, 6.69, 7.54], [4.01, 4.95, 7.85], [-0.44, 13.01, 7.86], [-5.37, 9.06, 8.32], [-3.09, 8.36, 8.54], [-0.48, 8.37, 8.54], [1.78, 4.73, 8.5], [5.35, 6.17, 9.11], [-4.02, 10.65, 9.25], [0.46, 2.58, 9.26], [-1.79, 9.93, 9.75], [3.12, 6.15, 9.99], [0.46, 6.14, 9.98], [-1.79, 12.42, 10.42], [-5.36, 8.6, 10.51], [5.36, 8.08, 10.97], [1.78, 4.21, 11.27], [-3.06, 10.42, 11.68], [-0.51, 10.42, 11.68], [1.78, 6.43, 11.88], [4.07, 5.93, 12.42], [-0.51, 13.99, 12.41], [1.78, 2.16, 12.41], [-1.79, 12.04, 12.88], [-4.06, 8.27, 12.89], [-6.66, 8.27, 12.89], [5.36, 7.68, 13.38], [3.09, 3.77, 13.61], [0.49, 3.77, 13.61], [-1.79, 10.03, 14.18], [1.79, 6.16, 14.29], [-1.79, 13.74, 14.69], [-5.36, 9.87, 14.79], [4.06, 8.06, 15.36], [6.66, 8.06, 15.36], [1.79, 4.15, 15.6], [-3.09, 11.64, 16.08], [-0.49, 11.64, 16.08], [1.79, 7.86, 16.09], [-1.79, 9.67, 16.56], [3.09, 5.9, 16.57], [0.49, 5.9, 16.57], [-1.79, 13.38, 17.05], [-4.06, 9.47, 17.28], [0.49, 1.4, 17.28], [5.36, 7.66, 17.86], [1.79, 3.79, 17.96], [-1.79, 11.37, 18.36], [1.79, 7.5, 18.47], [4.06, 5.7, 19.04], [-0.49, 13.76, 19.04], [-5.36, 9.85, 19.27], [-3.09, 9.27, 19.75], [-0.49, 9.27, 19.75], [1.79, 5.5, 19.77], [5.29, 7.3, 20.19], [3.09, 3.52, 20.29], [0.53, 3.5, 20.39], [-1.76, 10.96, 20.71], [3.05, 7.14, 20.9], [0.45, 7.15, 21.16], [-1.79, 13.39, 21.58], [-5.3, 9.37, 21.65], [-1.82, 8.98, 21.94], [1.89, 5.19, 22.09], [-3.01, 11.36, 22.71], [-0.48, 11.46, 22.72], [1.75, 7.5, 22.96], [4.23, 6.94, 23.26], [-0.29, 14.81, 23.99], [1.8, 3.19, 23.25], [-1.96, 13.02, 23.83], [-4.16, 9.4, 24.13], [0.42, 1.16, 23.83], [-2.16, 8.68, 25.12], [3.03, 4.71, 24.47], [0.82, 3.46, 25.2], [-1.85, 11.03, 25.34], [4.31, 6.91, 25.85], [1.78, 10.98, 7.02], [-5.37, 6.69, 7.54], [-3.13, 4.95, 7.85], [-0.44, 4.94, 7.86], [1.78, 9.06, 8.32], [4.06, 8.36, 8.54], [6.66, 8.37, 8.54], [1.78, 12.8, 8.5], [-1.79, 6.17, 9.11], [3.12, 10.65, 9.25], [0.46, 10.65, 9.26], [5.36, 9.93, 9.75], [-4.03, 6.15, 9.99], [0.46, 14.21, 9.98], [-1.79, 4.35, 10.42], [1.78, 8.6, 10.51], [-1.79, 8.08, 10.97], [1.78, 12.28, 11.27], [4.08, 10.42, 11.68], [-0.51, 2.35, 11.68], [-5.36, 6.43, 11.88], [-3.07, 5.93, 12.42], [-0.51, 5.93, 12.41], [1.78, 10.23, 12.41], [-1.79, 3.97, 12.88], [3.09, 8.27, 12.89], [0.49, 8.27, 12.89], [-1.79, 7.68, 13.38], [3.09, 11.84, 13.61], [0.49, 11.84, 13.61], [5.36, 10.03, 14.18], [-5.36, 6.16, 14.29], [-1.79, 5.67, 14.69], [1.79, 9.87, 14.79], [-3.09, 8.06, 15.36], [-0.49, 8.06, 15.36], [1.79, 12.22, 15.6], [-3.09, 3.57, 16.08], [-0.49, 3.57, 16.08], [-5.36, 7.86, 16.09], [5.36, 9.67, 16.56], [-4.06, 5.9, 16.57], [0.49, 13.96, 16.57], [-1.79, 5.32, 17.05], [3.09, 9.47, 17.28], [0.49, 9.47, 17.28], [-1.79, 7.66, 17.86], [1.79, 11.86, 17.96], [-1.79, 3.31, 18.36], [-5.36, 7.5, 18.47], [-3.09, 5.7, 19.04], [-0.49, 5.7, 19.04], [1.79, 9.85, 19.27], [4.06, 9.27, 19.75], [-0.49, 1.2, 19.75], [1.79, 13.56, 19.77], [-1.8, 7.37, 20.23], [3.09, 11.6, 20.29], [0.54, 11.59, 20.33], [-1.79, 2.91, 20.68], [-4.07, 7.07, 21.1], [0.42, 15.16, 21.18], [-1.85, 5.56, 21.82], [1.89, 9.42, 21.67], [5.35, 9.14, 22.01], [1.75, 13.23, 22.34], [-3.08, 3.49, 22.73], [-0.49, 3.55, 22.84], [-5.43, 7.5, 22.95], [-3.26, 6.82, 24.04], [0.04, 6.27, 23.8], [1.73, 11.17, 23.36], [-1.83, 4.95, 23.94], [3.18, 9.31, 24.24], [0.53, 9.15, 23.89], [5.38, 8.65, 24.63], [2.97, 12.23, 25.01], [0.46, 12.16, 24.99], [-2.02, 2.89, 25.26], [-1.22, 6.78, 26.11], [-5.65, 8.66, 48.98], [-3.26, 10.11, 48.72], [1.51, 4.08, 48.02], [3.88, 6.02, 48.01], [-3.26, 7.46, 47.26], [-3.27, 10.41, 45.88], [1.5, 3.81, 45.2], [3.89, 5.91, 44.95], [-3.27, 7.87, 44.47], [-5.65, 9.33, 43.87], [1.49, 4.23, 42.44], [3.88, 5.69, 41.83], [-3.27, 7.71, 41.45], [-5.65, 9.73, 41.07], [-3.27, 11.19, 40.46], [3.88, 6.09, 39.04], [-3.27, 7.55, 38.43], [-5.65, 9.57, 38.05], [-3.27, 11.6, 37.67], [1.5, 4.99, 37.06], [-3.27, 7.95, 35.64], [-5.65, 9.42, 35.03], [-3.27, 11.44, 34.65], [1.49, 5.39, 34.27], [3.88, 6.85, 33.66], [1.49, 1.75, 32.23], [-3.26, 11.24, 31.61], [1.55, 5.23, 31.22], [-5.64, 7.31, 30.96], [-3.22, 8.64, 30.28], [-3.22, 11.67, 28.74], [1.53, 5.08, 28.39], [-5.83, 7.09, 28.14], [-3.67, 9.06, 27.52], [1.28, 2.71, 26.87], [-0.88, 8.66, 48.98], [1.5, 10.11, 48.72], [-0.88, 12.14, 48.02], [1.5, 14.09, 48.01], [1.5, 7.46, 47.26], [1.5, 10.41, 45.88], [-0.89, 11.87, 45.2], [1.51, 13.98, 44.95], [1.49, 7.87, 44.47], [-0.89, 9.33, 43.87], [-0.89, 12.29, 42.44], [1.5, 13.76, 41.83], [1.5, 7.71, 41.45], [-0.89, 9.73, 41.07], [1.5, 11.19, 40.46], [1.49, 14.16, 39.04], [1.5, 7.55, 38.43], [-0.89, 9.57, 38.05], [1.49, 11.6, 37.67], [-0.89, 13.06, 37.06], [1.49, 7.95, 35.64], [-0.89, 9.42, 35.03], [1.5, 11.44, 34.65], [-0.89, 13.46, 34.27], [-5.65, 6.85, 33.66], [-0.89, 9.82, 32.23], [1.49, 11.27, 31.75], [-0.91, 13.2, 31.23], [-0.83, 7.3, 30.89], [1.5, 8.79, 30.18], [1.52, 11.72, 28.96], [-0.9, 13.22, 28.35], [-0.55, 6.95, 27.89], [1.47, 9.25, 27.39], [-0.31, 11.28, 26.51], [3.88, 8.66, 48.98], [-0.88, 2.05, 48.72], [-3.26, 4.08, 48.02], [-0.88, 6.02, 48.01], [6.27, 7.46, 47.26], [-0.88, 2.35, 45.88], [-3.27, 3.81, 45.2], [-0.88, 5.91, 44.95], [6.26, 7.87, 44.47], [3.88, 9.33, 43.87], [-3.27, 4.23, 42.44], [-0.89, 5.69, 41.83], [6.26, 7.71, 41.45], [3.87, 9.73, 41.07], [-0.89, 3.13, 40.46], [-0.89, 6.09, 39.04], [6.26, 7.55, 38.43], [3.88, 9.57, 38.05], [-0.89, 3.53, 37.67], [-3.27, 4.99, 37.06], [6.26, 7.95, 35.64], [3.88, 9.42, 35.03], [-0.89, 3.37, 34.65], [-3.27, 5.39, 34.27], [-0.89, 6.85, 33.66], [3.88, 9.82, 32.23], [-0.89, 3.18, 31.67], [-3.26, 5.13, 31.22], [3.83, 7.3, 30.89], [6.23, 8.67, 30.34], [-1.0, 3.63, 28.85], [-3.31, 5.18, 28.36], [3.86, 7.07, 27.73], [6.26, 9.06, 27.57], [3.59, 11.14, 26.52]], "relaxed_positions_A": [[1.78, 2.91, 7.02], [1.78, 6.69, 7.54], [4.01, 4.95, 7.85], [-0.44, 13.01, 7.86], [-5.37, 9.06, 8.32], [-3.09, 8.36, 8.54], [-0.48, 8.37, 8.54], [1.78, 4.73, 8.5], [5.35, 6.17, 9.11], [-4.02, 10.65, 9.25], [0.46, 2.58, 9.26], [-1.79, 9.93, 9.75], [3.12, 6.15, 9.99], [0.46, 6.14, 9.98], [-1.79, 12.42, 10.42], [-5.36, 8.6, 10.51], [5.36, 8.08, 10.97], [1.78, 4.21, 11.27], [-3.06, 10.42, 11.68], [-0.51, 10.42, 11.68], [1.78, 6.43, 11.88], [4.07, 5.93, 12.42], [-0.51, 13.99, 12.41], [1.78, 2.16, 12.41], [-1.79, 12.04, 12.88], [-4.06, 8.27, 12.89], [-6.66, 8.27, 12.89], [5.36, 7.68, 13.38], [3.09, 3.77, 13.61], [0.49, 3.77, 13.61], [-1.79, 10.03, 14.18], [1.79, 6.16, 14.29], [-1.79, 13.74, 14.69], [-5.36, 9.87, 14.79], [4.06, 8.06, 15.36], [6.66, 8.06, 15.36], [1.79, 4.15, 15.6], [-3.09, 11.64, 16.08], [-0.49, 11.64, 16.08], [1.79, 7.86, 16.09], [-1.79, 9.67, 16.56], [3.09, 5.9, 16.57], [0.49, 5.9, 16.57], [-1.79, 13.38, 17.05], [-4.06, 9.47, 17.28], [0.49, 1.4, 17.28], [5.36, 7.66, 17.86], [1.79, 3.79, 17.96], [-1.79, 11.37, 18.36], [1.79, 7.5, 18.47], [4.06, 5.7, 19.04], [-0.49, 13.76, 19.04], [-5.36, 9.85, 19.27], [-3.09, 9.27, 19.75], [-0.49, 9.27, 19.75], [1.79, 5.5, 19.77], [5.3, 7.3, 20.25], [3.06, 3.51, 20.25], [0.5, 3.51, 20.3], [-1.76, 10.97, 20.77], [3.06, 7.11, 20.91], [0.46, 7.15, 21.07], [-1.82, 13.4, 21.59], [-5.34, 9.34, 21.61], [-1.82, 8.97, 21.94], [1.92, 5.16, 22.07], [-3.04, 11.41, 22.67], [-0.51, 11.46, 22.68], [1.77, 7.53, 22.96], [4.07, 6.79, 23.28], [-0.28, 14.76, 23.97], [1.8, 3.15, 23.25], [-2.0, 13.03, 23.89], [-4.14, 9.32, 24.01], [0.42, 1.14, 23.83], [-2.11, 8.66, 25.15], [3.03, 4.55, 24.53], [0.71, 3.48, 25.12], [-1.85, 10.98, 25.28], [4.37, 6.8, 25.87], [1.78, 10.98, 7.02], [-5.37, 6.69, 7.54], [-3.13, 4.95, 7.85], [-0.44, 4.94, 7.86], [1.78, 9.06, 8.32], [4.06, 8.36, 8.54], [6.66, 8.37, 8.54], [1.78, 12.8, 8.5], [-1.79, 6.17, 9.11], [3.12, 10.65, 9.25], [0.46, 10.65, 9.26], [5.36, 9.93, 9.75], [-4.03, 6.15, 9.99], [0.46, 14.21, 9.98], [-1.79, 4.35, 10.42], [1.78, 8.6, 10.51], [-1.79, 8.08, 10.97], [1.78, 12.28, 11.27], [4.08, 10.42, 11.68], [-0.51, 2.35, 11.68], [-5.36, 6.43, 11.88], [-3.07, 5.93, 12.42], [-0.51, 5.93, 12.41], [1.78, 10.23, 12.41], [-1.79, 3.97, 12.88], [3.09, 8.27, 12.89], [0.49, 8.27, 12.89], [-1.79, 7.68, 13.38], [3.09, 11.84, 13.61], [0.49, 11.84, 13.61], [5.36, 10.03, 14.18], [-5.36, 6.16, 14.29], [-1.79, 5.67, 14.69], [1.79, 9.87, 14.79], [-3.09, 8.06, 15.36], [-0.49, 8.06, 15.36], [1.79, 12.22, 15.6], [-3.09, 3.57, 16.08], [-0.49, 3.57, 16.08], [-5.36, 7.86, 16.09], [5.36, 9.67, 16.56], [-4.06, 5.9, 16.57], [0.49, 13.96, 16.57], [-1.79, 5.32, 17.05], [3.09, 9.47, 17.28], [0.49, 9.47, 17.28], [-1.79, 7.66, 17.86], [1.79, 11.86, 17.96], [-1.79, 3.31, 18.36], [-5.36, 7.5, 18.47], [-3.09, 5.7, 19.04], [-0.49, 5.7, 19.04], [1.79, 9.85, 19.27], [4.06, 9.27, 19.75], [-0.49, 1.2, 19.75], [1.79, 13.56, 19.77], [-1.8, 7.36, 20.27], [3.07, 11.59, 20.23], [0.53, 11.57, 20.28], [-1.8, 2.89, 20.75], [-4.06, 7.07, 21.09], [0.42, 15.15, 21.14], [-1.83, 5.54, 21.82], [1.87, 9.42, 21.6], [5.35, 9.09, 21.93], [1.77, 13.23, 22.26], [-3.09, 3.49, 22.69], [-0.5, 3.53, 22.77], [-5.43, 7.48, 22.94], [-3.29, 6.75, 23.96], [-0.01, 6.29, 23.77], [1.73, 11.14, 23.38], [-1.83, 4.95, 23.97], [3.05, 9.29, 24.11], [0.48, 9.16, 23.8], [5.47, 8.61, 24.85], [2.97, 12.19, 24.98], [0.44, 12.15, 24.94], [-2.05, 2.81, 25.22], [-1.3, 6.7, 26.07], [-5.67, 8.64, 49.01], [-3.29, 10.1, 48.75], [1.48, 4.06, 48.05], [3.86, 6.01, 48.04], [-3.29, 7.45, 47.29], [-3.29, 10.4, 45.91], [1.47, 3.79, 45.23], [3.86, 5.89, 44.98], [-3.3, 7.85, 44.5], [-5.67, 9.32, 43.9], [1.47, 4.21, 42.47], [3.85, 5.67, 41.86], [-3.29, 7.69, 41.48], [-5.68, 9.72, 41.1], [-3.29, 11.18, 40.49], [3.85, 6.08, 39.07], [-3.29, 7.54, 38.46], [-5.67, 9.56, 38.08], [-3.3, 11.58, 37.7], [1.47, 4.98, 37.09], [-3.29, 7.94, 35.67], [-5.67, 9.4, 35.06], [-3.29, 11.42, 34.68], [1.47, 5.38, 34.3], [3.85, 6.84, 33.69], [1.47, 1.74, 32.26], [-3.29, 11.2, 31.59], [1.53, 5.19, 31.26], [-5.66, 7.27, 30.97], [-3.27, 8.64, 30.27], [-3.24, 11.68, 28.8], [1.52, 5.1, 28.36], [-5.72, 6.97, 28.14], [-3.73, 9.09, 27.45], [1.3, 2.82, 26.81], [-0.91, 8.64, 49.01], [1.48, 10.1, 48.75], [-0.9, 12.13, 48.05], [1.47, 14.07, 48.04], [1.48, 7.45, 47.29], [1.47, 10.4, 45.91], [-0.91, 11.86, 45.23], [1.48, 13.96, 44.98], [1.47, 7.85, 44.5], [-0.91, 9.32, 43.9], [-0.91, 12.28, 42.47], [1.47, 13.74, 41.86], [1.47, 7.69, 41.48], [-0.91, 9.72, 41.1], [1.47, 11.18, 40.49], [1.47, 14.14, 39.07], [1.47, 7.54, 38.46], [-0.91, 9.56, 38.08], [1.47, 11.58, 37.7], [-0.91, 13.04, 37.09], [1.47, 7.94, 35.67], [-0.91, 9.4, 35.06], [1.47, 11.42, 34.68], [-0.91, 13.45, 34.3], [-5.67, 6.84, 33.69], [-0.91, 9.8, 32.26], [1.46, 11.21, 31.69], [-0.92, 13.18, 31.26], [-0.9, 7.28, 30.87], [1.46, 8.72, 30.15], [1.49, 11.66, 28.95], [-0.89, 13.17, 28.31], [-0.7, 6.86, 27.91], [1.44, 9.19, 27.27], [-0.32, 11.25, 26.46], [3.86, 8.64, 49.01], [-0.91, 2.03, 48.75], [-3.28, 4.06, 48.05], [-0.91, 6.01, 48.04], [6.24, 7.45, 47.29], [-0.91, 2.33, 45.91], [-3.29, 3.79, 45.23], [-0.9, 5.89, 44.98], [6.23, 7.85, 44.5], [3.85, 9.32, 43.9], [-3.29, 4.21, 42.47], [-0.91, 5.67, 41.86], [6.24, 7.69, 41.48], [3.85, 9.72, 41.1], [-0.91, 3.11, 40.49], [-0.91, 6.08, 39.07], [6.24, 7.54, 38.46], [3.85, 9.56, 38.08], [-0.91, 3.52, 37.7], [-3.29, 4.98, 37.09], [6.23, 7.94, 35.67], [3.85, 9.4, 35.06], [-0.91, 3.35, 34.68], [-3.3, 5.38, 34.3], [-0.91, 6.84, 33.69], [3.85, 9.8, 32.26], [-0.91, 3.13, 31.63], [-3.3, 5.13, 31.25], [3.8, 7.27, 30.87], [6.2, 8.6, 30.37], [-0.97, 3.66, 28.89], [-3.32, 5.09, 28.31], [3.84, 6.91, 27.75], [6.36, 9.08, 27.55], [3.58, 11.08, 26.49]], "largest_force_eV_per_A": 0.207}, "notes_on_the_results": {"warnings": ["BiF₃'s bare levels, and so the dipole, are those of its partly filled plane, and may be far from a real surface's. So may the line-up, where the crystals hardly bond.", "The joined cell has rearranged, moving an atom of F in BiF₃ by 1.4 Å, and another search could end elsewhere.", "The crystals have begun to react or mix, and the values include that. These atoms have lost at least half of their shortest bonds to their own crystal, and are bonded to the other: 1 F of BiF₃ (from Bi to Mg).", "The comparison with measurements had no search of the whole zone, and took every spin–orbit shift from r²SCAN, so it doesn't test how the edges of BiF₃ and Mg₃Sb₂ are found here."]}, "run_times": ["structure search with the learned potential PET-MAD and D3 (265 atoms): 1,729 s on 16 vCPUs (AMD EPYC).", "r²SCAN+rVV10 potentials and edges of a bulk crystal in our DFT code, 2 runs (5 to 16 atoms): 6 to 9 s each on 16 vCPUs (AMD EPYC).", "HSE06 band edges of a bulk crystal in our DFT code, 2 runs (5 to 16 atoms): 8 to 12 s each on 16 vCPUs (AMD EPYC, Intel Xeon).", "r²SCAN+rVV10 relaxation of a slab in our DFT code, 3 runs (105 to 265 atoms): 205 to 2,336 s each on 16 vCPUs (AMD EPYC, Intel Xeon).", "r²SCAN+rVV10 single point of a slab in our DFT code, 3 runs (105 to 265 atoms): 61 to 362 s each on 16 vCPUs (AMD EPYC, Intel Xeon).", "HSE06 band edges of BiF₃, at listed points and over the zone, in our DFT code (16 atoms): 13 s on 16 vCPUs (AMD EPYC).", "HSE06 band edges of BiF₃ over the zone, without and with spin–orbit coupling, each started from r²SCAN, in our DFT code (16 atoms): 72 s on 16 vCPUs (Intel Xeon).", "HSE06 band edges of Mg₃Sb₂, at listed points and over the zone, in our DFT code (5 atoms): 10 s on 16 vCPUs (AMD EPYC).", "HSE06 band edges of Mg₃Sb₂ over the zone, without and with spin–orbit coupling, each started from r²SCAN, in our DFT code (5 atoms): 53 s on 16 vCPUs (Intel Xeon)."]}